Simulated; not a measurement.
{"formula": "Mg3Au5", "space_group": "P4/mmm", "property": "orbital make-up of the electronic states", "method": {"name": "r²SCAN, with Löwdin's projections of the states", "program": "our DFT code", "known_error": "In our tests on 61 crystals, our DFT code and VASP agreed within 0.05 eV on a centre and 1 point on a share nine times in ten, but another choice of orbitals often changes a share by 10 to 60% of itself, and typically moves a centre by 0.1 eV, or by 0.3 for an early metal's d and 0.7 for a metal's p."}, "notes": ["Our DFT code projects the states on free atoms' orbitals, made orthogonal by Löwdin's method, and our own script averages over energy, so counts and shares are approximate.", "A shell's centre is the mean energy of the middle 80% of its filled states, over all its element's atoms, and its marks are the means around their 10% and 90% points. Its count includes its share of the bonds, so a formally empty shell has one too.", "Energies are from the Fermi level, and states are counted down to −12 eV. A shell may have gaps between its marks, so its centre is a mean and needn't be a level. Weight in a distant band can pull a mark far out, and the centre too.", "Densities of states are of both spins, and are converged to about 5%, except beside narrow peaks and in dips. Those at the Fermi level are averaged over about 0.1 eV, so beside a steep edge they take in its tail.", "These states are calculated without spin–orbit coupling, which would split Au 5d."], "caution": "Some of these results are doubtful; see the notes after them.", "structure": {"cell": {"a": 3.413, "c": 12.023}, "sites": [["Mg", "1a", 0, 0, 0], ["Mg", "2h", 0.5, 0.5, 0.3692], ["Au", "1b", 0, 0, 0.5], ["Au", "2g", 0, 0, 0.2557], ["Au", "2h", 0.5, 0.5, 0.1195]], "relaxed_in": "r²SCAN", "starting_structure": "a guess, made by putting other elements into another crystal's structure, and relaxing or resizing it with learned potentials"}, "values": {"filled_shells": {"Au 5d": {"electrons_per_atom": 9.8, "centre_eV": -4.71, "lower_mark_eV": -6.1, "upper_mark_eV": -3.2}}, "states_at_the_fermi_level_per_eV_per_atom": 0.28, "mean_states_per_eV_per_atom_in_ranges_from_the_fermi_level": {"−1.5 to 0 eV": 0.28, "−0.3 to 0 eV": 0.28, "0 to 0.3 eV": 0.26, "0 to 1.5 eV": 0.25}, "shares_at_the_fermi_level_percent": {"Au 5d": 11, "the rest": 89}, "states_at_the_fermi_level_per_eV_per_atom_of_its_element": {"Au 5d": 0.048}}, "ground_state": {"method": "r²SCAN", "program": "our DFT code", "energy_above_hull_meV_per_atom": 3, "magnetic_order": "none"}, "notes_on_the_results": {"notes": ["Within 1.5 eV of the Fermi level the density of states, per eV and atom and averaged over about 0.1 eV, is highest (0.29) at −0.65 eV. Within 1.5 eV of the Fermi level it is lowest (0.23) at +1.40 eV.", "The rest of the states lies in shells that aren't named, such as most elements' outer s, or in no orbital, as between the atoms. At the Fermi level it is so large that the named shells are a poor description. Most metals' empty p shells aren't projected on, so their neighbours' counts and shares take in part of that weight.", "The remaining notes are on the crystal's structure and ground state.", "Learned potentials relaxed some other structures of this formula and put them higher, and DFT didn't calculate them, so one may still be lower."]}, "run_times": {"this_property": ["Our DFT code, r²SCAN single point with density of states (8 atoms, 300 k-points, 2,166-point k-mesh for the density of states): 12 s on 16 vCPUs (AMD EPYC)."]}}